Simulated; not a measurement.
{"reaction": "MoO2I2 + SiH2Cl2 → MoO2ClI + SiH2ClI", "what": "Exchange of ligands in the gas: I on Mo changes places with Cl on the Si of SiH2Cl2.", "about": "One reaction of two uncharged molecules in the gas. The first is a precursor for atomic layer or chemical vapour deposition, a fragment of one or the product of its earlier exchanges, and the other a co-reactant, etchant, by-product or radical that it may meet. Such reactions run where doses overlap, and are only analogues of those on a surface. The reaction was listed by rule, so the same pair may react faster in another way, and its molecules may never have been made. Each is taken as a monomer, though some, such as BH3 and many of Al's, dimerise. Formulas show which atoms are joined, and no multiple bonds.", "method": {"program": "PySCF 2.15.1, in Gaussian basis sets with density fitting. Elements beyond Kr have scalar-relativistic core potentials, and lighter ones no relativity.", "search": "The learned potential OrbMol-v2 searched each molecule's shapes, conformers and spins. It sought the path from random guesses with the bonds half made, and by drawing the free molecules together, and followed each saddle down on both sides. Isomers of one complex are taken to interconvert freely.", "structures": "The lowest few forms of each molecule and the lowest path's saddles were relaxed in ωB97X-D3(BJ), in def2-TZVP with def2-SVP on C and H. So were that path's intermediates, and the reactants' complex and the deepest one where the potential binds them by over 34 kJ/mol, in one whole spin. That functional also gave the harmonic vibrations (by finite differences), the dipoles, the Mayer bond orders and the Hirshfeld charges, whose free atoms are spherical, spin-restricted Hartree–Fock ones.", "energies": "Single points on those structures in def2-TZVPD, with no counterpoise correction. ωB97M-V is the main method, and each molecule has the spin that is lowest in it. Open shells are unrestricted, and so is a singlet saddle, pair's complex or molecule with a partly filled d shell, where ωB97X-D3(BJ) finds that lower. Those states were tested for stability only in that functional, from which the others start. The d⁰ molecules of Cr, Ru and Os were tested too, unless a doubt says otherwise, but are taken as open shells only where all four functionals prefer that by 8 kJ/mol or more, since exact exchange favours it. Other singlet molecules are restricted and untested. r²SCAN has no exact exchange, and usually puts barriers too low. Spin–orbit coupling is left out, but for the levels of free O, OH and halogen atoms, which are from separate first-order PBE0 runs in our DFT code.", "CCSD(T)": "On restricted Hartree–Fock orbitals with a frozen core, in def2-TZVPP, plus MP2's change on going to def2-QZVPP. It isn't extrapolated to a complete basis. Transition metals' outer s and p shells, and the d shells of Ga to Br and In to I, are correlated in these valence bases with no counterpoise correction, which overbinds their saddles and complexes (by up to 26 kJ/mol, or 39%, in a few tests in MP2).", "thermal_terms": "Ideal gases at 1 bar, of rigid rotors with unscaled harmonic vibrations, each in one conformer. The entropy of modes under about 100 cm⁻¹ is damped by Grimme's formula. All the methods share these terms.", "rates": "Transition-state theory from the free reactants over each saddle, with Eckart's tunnelling. That is in series with their meeting, as hard spheres 5 Å across, and with the products' parting, by detailed balance with such a meeting (or for a single product, with its falling apart at kT/h). They're forward rates, in the limit of high pressure, with any complex in a steady state. An error of 10 kJ/mol changes one eightfold at 300 °C. The shared entropies' error can be tenfold too, and isn't in the spread."}, "known_errors": ["Against measurements on small molecules, ωB97M-V missed three of our five marks. Its reaction enthalpies are off by 7 kJ/mol on average (8%) in 27 cases with no transition metal, which passed, and by 20 (24%) in 14 with one, which missed. Its 16 rates of abstraction are off threefold on average, which passed. Its 12 other rates are off twentyfold, and their changes between like cases by 106%, which missed. The worst are its only two of transition metals: Ti(NMe2)4 with NH3 is ten million times too slow, for no known reason, and Fe(CO)4 with H2, which changes spin, 20,000 times too fast. Its 20 activation energies are off by 7 kJ/mol (42%), which missed. In that order CCSD(T), which lacks that Ti case, is off by 6%, 16%, elevenfold, eightfold and 21%. Four more cases have no calculated rate. Nearly all the rates are of silanes and germanes, and none is of Mo, W, Ru, Rh or Ir, nor of an exchange between centres, a silylation, an addition to an oxo or a transfer of O.", "In 47 random cases with a rate, most of them small, a separate search from other random starts gave one over ten times higher in 1 (2%), by 300,000 times, and over ten times lower in 2.", "DFT refines only the potential's lowest saddle for a stage, unless that fails. "], "molecules": {"MoO2I2": {"spin": "singlet", "reacting_bonds": ["Mo–I 2.57 Å, order 1.12"], "charges_e": ["Mo +0.75"], "dipole_D": 1.74, "symmetry_number": 2}, "SiH2Cl2": {"spin": "singlet", "reacting_bonds": ["Si–Cl 2.04 Å, order 1.18"], "charges_e": ["Si +0.35"], "dipole_D": 1.23, "symmetry_number": 2}, "MoO2ClI": {"spin": "singlet", "reacting_bonds": ["Mo–Cl 2.24 Å, order 1.00"], "charges_e": ["Mo +0.82"], "dipole_D": 1.51, "symmetry_number": 1}, "SiH2ClI": {"spin": "singlet", "reacting_bonds": ["Si–I 2.41 Å, order 1.18"], "charges_e": ["Si +0.30"], "dipole_D": 1.06, "symmetry_number": 1}}, "reaction_enthalpy_at_298_K_kJ_mol": {"ωB97M-V": 16.9, "PW6B95-D3(BJ)": 19.6, "PBE0-D3(BJ)": 16.4, "r²SCAN-D4": 16.4, "CCSD(T)": 23.5, "range": "7.1 kJ/mol, 38% of their mean size", "signs": "agree"}, "of_which_zero_point_kJ_mol": -0.5, "reaction_entropy_at_298_K_J_mol_K": 14.3, "ωB97M-V_reaction_free_energy_at_1_bar_kJ_mol": {"100 °C": 11.4, "200 °C": 9.8, "300 °C": 8.2, "400 °C": 6.5}, "paths": [{"whole_spin": "singlet", "tries": 192, "path": "The lowest found. A lower one may exist.", "stages": [{"saddle_between": "the reactants' complex and the products' complex, by descents in DFT", "imaginary_mode_cm-1": "124i", "enthalpy_over_the_free_reactants_at_298_K_kJ_mol": {"ωB97M-V": 104.4, "PW6B95-D3(BJ)": 98.0, "PBE0-D3(BJ)": 95.6, "r²SCAN-D4": 107.3, "CCSD(T)": 105.0, "range": "11.7 kJ/mol, 11% of their mean size", "signs": "agree"}, "of_which_zero_point_kJ_mol": 2.3, "entropy_at_298_K_J_mol_K": -175.8, "parting": ["Mo–I 2.72 Å, order 0.79", "Si–Cl 2.29 Å, order 0.70"], "forming": ["Mo–Cl 2.56 Å, order 0.52", "Si–I 2.72 Å, order 0.62"], "charge_on_the_first_reactants_atoms_e": 0.06, "structure_Å": "Mo 0.00 0.00 0.00; I -2.50 -0.53 -0.57; I 1.74 1.71 1.20; O 0.88 -0.54 -1.29; O 0.23 -1.09 1.24; Cl 2.26 4.93 0.69; Si 1.04 3.72 -0.50; H 0.10 4.78 -0.90; H 1.82 3.17 -1.61; Cl -0.79 2.36 -0.61"}]}], "rates": {"°C": [100, 200, 300, 400], "log10_rate_constant_cm3_per_molecule_and_s": {"ωB97M-V": [-30.3, -27.1, -25.0, -23.4], "PW6B95-D3(BJ)": [-29.4, -26.4, -24.4, -22.9], "PBE0-D3(BJ)": [-29.1, -26.1, -24.1, -22.8], "r²SCAN-D4": [-30.7, -27.4, -25.2, -23.7], "CCSD(T)": [-30.4, -27.1, -25.0, -23.5], "range": [1.6, 1.3, 1.1, 0.9]}, "ωB97M-V_log10_chance_per_collision": [-20.7, -17.5, -15.4, -14.0], "ωB97M-V_limited_at_300_°C_by": "a saddle", "ωB97M-V_tunnelling_factor_at_the_highest_saddle": [1.0, 1.0, 1.0, 1.0]}, "run_times": ["search over shapes, conformers and spins, with the learned potential OrbMol-v2, 4 runs (5 atoms): 13 to 18 s each on 4 vCPUs (AMD EPYC, Intel Xeon).", "ωB97X-D3(BJ) relaxations and vibrations, and single points in four functionals, in PySCF, 2 runs (5 atoms): 254 to 438 s each on 8 vCPUs (AMD EPYC).", "ωB97X-D3(BJ) relaxations and vibrations, and single points in four functionals, in PySCF, 2 runs (5 atoms): 66 to 95 s each on 4 vCPUs (AMD EPYC).", "search for a reaction's path, with the learned potential OrbMol-v2, 2 runs (10 atoms): 149 to 433 s each on 16 vCPUs (AMD EPYC, Intel Xeon).", "ωB97X-D3(BJ) saddle search and vibrations, and single points in four functionals, in PySCF (10 atoms): 2,340 s on 16 vCPUs (AMD EPYC).", "CCSD(T) in a triple-zeta basis, and MP2 in that and a quadruple-zeta one, in PySCF (10 atoms): 4,008 s on 32 vCPUs (Intel Xeon).", "CCSD(T) in a triple-zeta basis, and MP2 in that and a quadruple-zeta one, in PySCF, 2 runs (5 atoms): 603 to 1,362 s each on 8 vCPUs (AMD EPYC).", "CCSD(T) in a triple-zeta basis, and MP2 in that and a quadruple-zeta one, in PySCF, 2 runs (5 atoms): 63 to 82 s each on 4 vCPUs (AMD EPYC)."]}